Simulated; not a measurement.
{"formula": "BaSc4Si5O17", "space_group": "P2_1/m", "property": "effective masses", "method": {"name": "r²SCAN without spin–orbit coupling or phonons, as the bare bands' conductivity masses, averaged over each edge's carriers at 300 K", "program": "The DFT code and BoltzTraP2 26.3.1"}, "notes": ["A carrier's mass is the harmonic mean over directions.", "The distance to the next band is the least at one k-point, among the states within 0.1 eV of the edge.", "Values are capped at 50 mₑ. A heavier mass is only rough, and the interpolation's noise can make it far too light.", "Coordinates of k are in the reciprocal axes of the conventional cell.", "The remaining notes are on the crystal's structure and ground state.", "The gap in r²SCAN is typically 20 to 30% too narrow, by our tests."], "caution": "Some of these results are doubtful; see the notes after them.", "structure": {"cell": {"a": 5.311, "b": 19.442, "c": 6.601, "beta": 107.36}, "sites": [["Ba", "2e", 0.2332, 0.25, 0.3081], ["Sc", "4f", 0.3062, 0.0372, 0.6131], ["Sc", "4f", 0.3615, 0.6597, 0.0348], ["Si", "2e", 0.0568, 0.25, 0.7724], ["Si", "4f", 0.1976, 0.063, 0.0885], ["Si", "4f", 0.2343, 0.6319, 0.5065], ["O", "2a", 0, 0, 0], ["O", "2e", 0.3616, 0.25, 0.9154], ["O", "2e", 0.8431, 0.25, 0.9033], ["O", "4f", 0.0145, 0.1833, 0.616], ["O", "4f", 0.0251, 0.1303, 0.0968], ["O", "4f", 0.0898, 0.5596, 0.5221], ["O", "4f", 0.3743, 0.0746, 0.9253], ["O", "4f", 0.3768, 0.6687, 0.73], ["O", "4f", 0.386, 0.036, 0.3191], ["O", "4f", 0.4296, 0.6274, 0.3568]], "relaxed_in": "r²SCAN", "starting_structure": "a guess, made by putting other elements into another crystal's structure, and relaxing or resizing it with learned potentials"}, "values": {"electron_mass_mₑ": 5.3, "electron_masses_by_direction_mₑ": {"at 6° from a": 2.7, "at 6° from the normal to the ab plane": 5.3, "along b": "over 50"}, "electron_density_of_states_mass_mₑ": 5.3, "effective_density_of_conduction_states_at_300_K_per_cm3": 3.1e+20, "conduction_bottom_at": "zone-boundary point k = (0.5, 0, −0.5)", "distance_to_the_next_conduction_band_eV": 0.0, "hole_mass_mₑ": 14, "hole_masses_by_direction_mₑ": {"at 5° from a": 9.0, "along b": 15, "at 5° from the normal to the ab plane": 22}, "hole_density_of_states_mass_mₑ": 13, "effective_density_of_valence_states_at_300_K_per_cm3": 1.2e+21, "valence_top_at": "near k = (0.13, 0, 0.13)", "distance_to_the_next_valence_band_eV": 0.0}, "ground_state": {"method": "r²SCAN", "program": "dft", "energy_above_hull_meV_per_atom": 0, "magnetic_order": "none"}, "notes_on_the_results": {"notes": ["Electrons, whose edge lies at the zone-boundary point k = (0.5, 0, −0.5): 2.68 mₑ at 6° from a, 5.30 at 6° from the normal to the ab plane and 270 along b, with a harmonic mean of 5.31. Their density-of-states mass, with all bands and valleys, is 5.35 mₑ. At the edge's own wavevector, the next band lies 0.01 eV higher. Among the states within 0.1 eV of the edge, that vertical distance falls to zero.", "HSE06 puts the valence top at Γ, so the holes' masses may differ from these.", "A check of the slopes at some points suggests that the interpolation makes the holes about 9% too heavy."], "on_the_method": {"known_error": "We have no test on bands as narrow as its electrons' and holes', whose masses depend strongly on the functional, and whose real carriers often hop as small polarons."}}, "run_times": {"this_property": ["r²SCAN single point with band energies, 6 runs (54 atoms, 20 k-points): from 16 s (bands at 1 k-point) to 2.8 min (bands at 320 k-points) on 16 vCPUs (AMD EPYC), summing to 7.4 min.", "BoltzTraP2, band interpolation and Boltzmann transport (54 atoms, 15 bands, 330 irreducible k-points): 5 s on 4 vCPUs (AMD EPYC).", "Together these used 2.0 vCPU-hours."]}}